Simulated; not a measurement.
{"series": "Wet etching by F⁻, with 3 further water molecules: SiH–SiH₃, with SiH₃ or GeH₃ on the centre", "what_changes": "the number of GeH₃ groups on the centre", "about": "These values are gathered from the members' own records, and the series may have further members that aren't given here. A pair of members is compared in the methods that have both. The methods disagree on it if two put it in opposite orders, each by more than any stated margin, and it's otherwise too close to tell if one is within that margin. Signs are counted likewise. A percentage is null where the mean size is within the margin. Agreement between methods doesn't show that they're right.", "quantities": [{"quantity": "the free-energy barrier at 25 °C, in kJ/mol, as the largest rise from the separate reactants, their complex or an intermediate", "methods_and_checks": ["Each cluster is a free molecule, whose name gives the bond that breaks after a dash, or as atoms 1 and 2 of its SMILES, and one step's rate isn't a film's etch rate. The functionals' values are def2-TZVPD single points by PySCF 2.15.1, in SMD water unless another continuum is named, on B3LYP-D4's structures, which a learned potential proposed, and with B3LYP-D4's vibrations. Any CCSD(T) is Psi4 1.11's DLPNO, with MP2's correction to the basis limit and ωB97M-V's solvation. The separate reactants are the cluster alone, and the etchant with its waters, each at 1 mol/L but for water, which is pure. Every method's barrier is along the path whose top is the lowest found by ωB97M-V, though it may start from a minimum beside that path, and every method's highest free energy is on that same path, which needn't be the lowest by the other methods. These calculations missed their check against measurements. ωB97M-V's barriers are 13 kJ/mol (17%) off on average for molecules in water, and order 49 of 53 clearly different pairs rightly, but its differences are about as far off as the measured ones are large. Against films' etch rates it's 27 kJ/mol (30%) off for Si, Ge and their compounds, and 44 (54%) too low for metals' oxides. It orders only 24 of 35 clear pairs of films rightly, and wrongly makes nitride faster than silica in dilute HF, and Ge slower than Si in H₂O₂."], "members": [{"member": "SiH(SiH₃)₂–SiH₃", "note": "Associative.", "ωB97M-V": 109.8, "PBE0-D3(BJ)": 120.0, "r²SCAN-D4": 115.2, "LC-ωPBE-D3(BJ)": 131.1, "CCSD(T)": 126.1, "ωB97M-V in C-PCM": 103.0}, {"member": "SiH(GeH₃)(SiH₃)–SiH₃", "note": "Associative.", "ωB97M-V": 110.8, "PBE0-D3(BJ)": 121.4, "r²SCAN-D4": 112.2, "LC-ωPBE-D3(BJ)": 131.9, "ωB97M-V in C-PCM": 105.3}, {"member": "SiH(GeH₃)₂–SiH₃", "note": "Associative. Its record lists a doubt.", "ωB97M-V": 111.6, "PBE0-D3(BJ)": 122.5, "r²SCAN-D4": 112.6, "LC-ωPBE-D3(BJ)": 132.6, "ωB97M-V in C-PCM": 104.9}], "agreement": {"margin": 4.0, "all methods": {"on_each_member's_sign": {"agree": 3, "disagree": 0}, "on_each_pair's_order": {"agree": 0, "disagree": 0, "too_close_to_tell": 3}}, "PBE0-D3(BJ) against ωB97M-V": {"on_each_member's_sign": {"agree": 3, "disagree": 0}, "on_each_pair's_order": {"agree": 0, "disagree": 0, "too_close_to_tell": 3}, "mean_difference": 10.6, "mean_absolute_difference_as_percent_of_the_mean_size": 9.5, "mean_absolute_difference_in_changes_between_members_as_percent_of_their_mean_size": null}, "r²SCAN-D4 against ωB97M-V": {"on_each_member's_sign": {"agree": 3, "disagree": 0}, "on_each_pair's_order": {"agree": 0, "disagree": 0, "too_close_to_tell": 3}, "mean_difference": 2.6, "mean_absolute_difference_as_percent_of_the_mean_size": 2.3, "mean_absolute_difference_in_changes_between_members_as_percent_of_their_mean_size": null}, "LC-ωPBE-D3(BJ) against ωB97M-V": {"on_each_member's_sign": {"agree": 3, "disagree": 0}, "on_each_pair's_order": {"agree": 0, "disagree": 0, "too_close_to_tell": 3}, "mean_difference": 21.1, "mean_absolute_difference_as_percent_of_the_mean_size": 19.1, "mean_absolute_difference_in_changes_between_members_as_percent_of_their_mean_size": null}, "ωB97M-V in C-PCM against ωB97M-V": {"on_each_member's_sign": {"agree": 3, "disagree": 0}, "on_each_pair's_order": {"agree": 0, "disagree": 0, "too_close_to_tell": 3}, "mean_difference": -6.33, "mean_absolute_difference_as_percent_of_the_mean_size": 5.7, "mean_absolute_difference_in_changes_between_members_as_percent_of_their_mean_size": null}}}, {"quantity": "the path's highest free energy above the separate reactants at 25 °C, in kJ/mol", "methods_and_checks": ["Each cluster is a free molecule, whose name gives the bond that breaks after a dash, or as atoms 1 and 2 of its SMILES, and one step's rate isn't a film's etch rate. The functionals' values are def2-TZVPD single points by PySCF 2.15.1, in SMD water unless another continuum is named, on B3LYP-D4's structures, which a learned potential proposed, and with B3LYP-D4's vibrations. Any CCSD(T) is Psi4 1.11's DLPNO, with MP2's correction to the basis limit and ωB97M-V's solvation. The separate reactants are the cluster alone, and the etchant with its waters, each at 1 mol/L but for water, which is pure. Every method's barrier is along the path whose top is the lowest found by ωB97M-V, though it may start from a minimum beside that path, and every method's highest free energy is on that same path, which needn't be the lowest by the other methods. These calculations missed their check against measurements. ωB97M-V's barriers are 13 kJ/mol (17%) off on average for molecules in water, and order 49 of 53 clearly different pairs rightly, but its differences are about as far off as the measured ones are large. Against films' etch rates it's 27 kJ/mol (30%) off for Si, Ge and their compounds, and 44 (54%) too low for metals' oxides. It orders only 24 of 35 clear pairs of films rightly, and wrongly makes nitride faster than silica in dilute HF, and Ge slower than Si in H₂O₂."], "members": [{"member": "SiH(SiH₃)₂–SiH₃", "ωB97M-V": 109.8, "PBE0-D3(BJ)": 120.0, "r²SCAN-D4": 115.2, "LC-ωPBE-D3(BJ)": 131.1, "CCSD(T)": 126.1, "ωB97M-V in C-PCM": 103.0}, {"member": "SiH(GeH₃)(SiH₃)–SiH₃", "ωB97M-V": 110.8, "PBE0-D3(BJ)": 121.4, "r²SCAN-D4": 112.2, "LC-ωPBE-D3(BJ)": 131.9, "ωB97M-V in C-PCM": 105.3}, {"member": "SiH(GeH₃)₂–SiH₃", "ωB97M-V": 111.6, "PBE0-D3(BJ)": 122.5, "r²SCAN-D4": 112.6, "LC-ωPBE-D3(BJ)": 132.6, "ωB97M-V in C-PCM": 104.9}], "agreement": {"margin": 4.0, "all methods": {"on_each_member's_sign": {"agree": 3, "disagree": 0}, "on_each_pair's_order": {"agree": 0, "disagree": 0, "too_close_to_tell": 3}}, "PBE0-D3(BJ) against ωB97M-V": {"on_each_member's_sign": {"agree": 3, "disagree": 0}, "on_each_pair's_order": {"agree": 0, "disagree": 0, "too_close_to_tell": 3}, "mean_difference": 10.6, "mean_absolute_difference_as_percent_of_the_mean_size": 9.5, "mean_absolute_difference_in_changes_between_members_as_percent_of_their_mean_size": null}, "r²SCAN-D4 against ωB97M-V": {"on_each_member's_sign": {"agree": 3, "disagree": 0}, "on_each_pair's_order": {"agree": 0, "disagree": 0, "too_close_to_tell": 3}, "mean_difference": 2.6, "mean_absolute_difference_as_percent_of_the_mean_size": 2.3, "mean_absolute_difference_in_changes_between_members_as_percent_of_their_mean_size": null}, "LC-ωPBE-D3(BJ) against ωB97M-V": {"on_each_member's_sign": {"agree": 3, "disagree": 0}, "on_each_pair's_order": {"agree": 0, "disagree": 0, "too_close_to_tell": 3}, "mean_difference": 21.1, "mean_absolute_difference_as_percent_of_the_mean_size": 19.1, "mean_absolute_difference_in_changes_between_members_as_percent_of_their_mean_size": null}, "ωB97M-V in C-PCM against ωB97M-V": {"on_each_member's_sign": {"agree": 3, "disagree": 0}, "on_each_pair's_order": {"agree": 0, "disagree": 0, "too_close_to_tell": 3}, "mean_difference": -6.33, "mean_absolute_difference_as_percent_of_the_mean_size": 5.7, "mean_absolute_difference_in_changes_between_members_as_percent_of_their_mean_size": null}}}]}